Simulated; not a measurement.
{"film": "amorphous InGaZnO₄ (cooled at 270 K/ps)", "defect": "one H in an oxygen vacancy", "series": "Single H atoms in oxygen vacancies in amorphous InGaZnO₄ (cooled at 270 K/ps), from site to site", "method": "Plane-wave PAW DFT in our DFT code, at the one k-point (¼, ¼, ¼) and at the film's own fixed lattice. r²SCAN found the structures, with the middle of a smooth cutoff at 330 eV in the searches and then at 540 eV. HSE06, DD-PBE0 and HISS are single points at those structures, at 510 eV. DD-PBE0 has 1/ε∞ = 0.279 of exact exchange, by the film's calculated ε∞, and HISS is a double range-separated hybrid. An even number of electrons was relaxed without spin, and then tested for a lower magnetic state in r²SCAN, but in the hybrids only at saddles with a narrow gap. \"HSE06, relaxed\" is no single point, but has each structure converged again in HSE06. At each charge DFT relaxed starting structures about the site, and for a full shell that stayed there a learned potential proposed more. The lowest form at the site was taken, which needn't be the lowest in the cell. Where hops were searched, it then settled, step by step, into any lower minimum that it reaches with its electrons kept, either over less than 0.2 eV or, if that minimum is no hop away, by a way no higher than its lowest hop. Values are for the settled form unless they say otherwise. Only forms with the H on metal were searched, and a hydroxyl beside trapped electrons may lie lower. Further electrons count as the defect's if a metal within 4.2 Å of the H has a good share of them, so their trap may be a new bond beside it. Some starts at −1 moved metals or an O by 1 to 3 Å to make room for one, and how fast such a form arises is unknown. The learned potential followed up only the first round of those starts, and only where that gave a new or lower form. A hop moves an O or H by over 1.5 Å to another site, or changes what an H is bonded to. It keeps any trapped electrons at every minimum and saddle on its way, and in r²SCAN has a barrier back of at least 0.15 eV. Its barrier is r²SCAN's highest saddle over the start, with no zero-point energy or correction for images. Where it has several, those within 0.1 eV of that one were tested too, and some lower ones, as where its prefactor is large. Its rate adds the waiting time over any of them that lengthens the wait by a quarter or more in some method. An untested one may still be the slowest. A rate is along that one way, and counts no time in any minimum but the start. A hop's end may fall further. A single hop may be undone, so these aren't the activation energies of diffusion. Climbing-image nudged elastic bands (NEBs) ran towards the likeliest neighbouring minima. A saddle was sought at each hump, and any that converged was relaxed down both sides, until saddles, or NEBs with no hump, joined the two ends, or a few rounds had run. The lowest hops found are given, with each sort of end in turn. Rates are from harmonic transition-state theory with quantum modes and no thermal expansion, times Skodje and Truhlar's tunnelling factor for a parabolic barrier. A prefactor is one saddle's rate divided by exp(−barrier/kT), so it includes the zero-point energy, which the barrier leaves out. Every method's rate has r²SCAN's prefactor, in which any other mode within 15 cm⁻¹ of zero counts as 15. The modes are the whole cell's, at the lower cutoff. Structures and charges are r²SCAN's. In, Ga and Zn count as bonded to O within 2.65, 2.35 and 2.5 Å, and to H within 2.45, 2.2 and 2.25. A bond to O is broken or made if it passes that by 0.15 Å on both sides. Coordinates are in Å from the O, the vacant site, the H or the middle of two H.", "film's_making": "The film is modelled by 8 cubic, periodic and stoichiometric cells of 168 atoms, with no surface and no hydrogen of their own. A learned potential cooled each from a melt, at 270 K/ps from 1,900 to 700 K, at no pressure. r²SCAN relaxed the cells to zero pressure, though a cube keeps a shear stress of about 1 GPa, and aged them: it put a vacancy (neutral, and +2) or a proton at each O, or a hydride beside each metal atom, relaxed, undid that and relaxed again, and kept any form that was over 0.04 eV lower with no O–O or metal–metal bond. A wider search can still find lower ones. A sputtered or ALD film isn't made so, and its structure may differ.", "known_errors": "At 34 sites r²SCAN's search was repeated with twice the effort and another seed. Of their 50 lowest barriers, 37 stayed within 0.05 eV. The rest moved by a median of 24%, and three several-fold, mostly as the defect began in another form. At the full cutoff and with opposite finite differences, 12 hops' r²SCAN prefactors moved by 0.08 of a decade (root mean square; 20%), but the harmonic approximation itself wasn't tested. Converged again in cells eight times as large, in r²SCAN at the lower cutoff, 61 barriers moved by 0.10 eV (root mean square; 12% of their mean), and most where the defect rearranges the film widely. Nine more had saddles whose filled level lay over r²SCAN's conduction edge or within 0.3 eV of it, and at least four of those ionised. Even with their electrons kept at the defect, the nine fell by 25% on average (17% in HSE06 at those structures), and two by over 75%. At the same structures, 31 r²SCAN barriers differed in VASP by 0.05 eV (root mean square; 6%). Against the RPA at the same structures, 36 barriers of defects with H were on average 12% lower in r²SCAN, and 7 to 8% in HSE06 and DD-PBE0, while HISS's scattered by 12%. For 24 of bare vacancies, the root mean square difference was 5% in HSE06 and DD-PBE0, 10% in r²SCAN and 14% in HISS.", "lab_check": "We found no measured barrier or rate that is known to be this defect's, so these values are unchecked. Models of films' anneals and transistors' drift that were built on like calculations have missed their tests against measurements.", "cell": {"atoms": "In24 Ga24 Zn24 O96", "side_Å": 13.05, "film's_density_g/cm³": 5.75}, "site": "cell 2, site 153 (InGaZn2), an O that was chosen at random, apart from its cell's others", "charges": [{"charge": "+1", "start": {"vacant_O_site_in_the_perfect_film": {"its_metals_(and_how_many_O_each_has)": "Ga at 1.88 Å (4 O), Zn at 1.98 Å (4 O), Zn at 2.09 Å (4 O), In at 2.29 Å (6 O)", "Bader_charge_e": -1.3, "electron's_potential_energy_over_the_mean_at_O_eV": -0.13}, "hydrogen_is": "H on metal", "hydrogen": [{"nearest_O_Å": 2.536, "its_metals": "Ga at 1.62 Å (3 O), Zn at 1.84 Å (4 O)", "Bader_charge_e": -0.43}]}, "search": "36 relaxations at neighbouring places, 29 NEBs and 37 saddles", "ionising": "It can give electrons to the conduction band, as it becomes a hydroxyl. In r²SCAN the lowest such way found has its top 1.62 eV over the start. That is only an upper bound, and has no rate, since the band lies well over its true edge at this k-point.", "hops": [{"hop": "H moves among the metals", "saddles_on_the_way": 1, "H_moves_Å": [2.39], "film's_change": {"furthest_move": "O by 2.27 Å", "move_over_0.5_Å": "3 O and 1 Ga", "bonds_broken": "1 In–O and 1 Zn–O", "bonds_made": "1 In–O and 1 Zn–O"}, "saddle": {"its_unstable_mode_moves_most": "O", "hydrogen": [{"nearest_O_Å": 2.551, "its_metals": "Ga at 1.65 Å (3 O), Zn at 2.14 Å (4 O)", "Bader_charge_e": -0.46}], "moving_O's_metals": "Ga at 1.84 Å (3 O), Zn at 1.93 Å (4 O), In at 2.49 Å (5 O)", "atoms_within_3.5_Å_of_the_moving_O_xyz": "O 0.00 0.00 0.00; Ga -1.49 -1.05 0.19; Zn 0.83 -0.99 -1.44; In 1.30 -1.18 1.76; H -0.77 -2.35 0.89; In 0.47 2.16 -1.68; O 2.22 -1.72 -0.12; O -2.45 -0.06 1.40; O 1.52 2.50 0.03; O 1.25 0.48 -2.61; Ga -2.05 1.71 1.85; O -2.62 -1.63 -1.12; O 0.07 -2.79 -1.74; O -0.41 2.07 2.64; O 2.40 0.43 2.41", "imaginary_wavenumber_cm⁻¹": 120}, "end": {"hydrogen_is": "H on metal", "hydrogen": [{"nearest_O_Å": 2.668, "its_metals": "Ga at 1.76 Å (3 O), In at 2.06 Å (4 O)", "Bader_charge_e": -0.47}]}, "end_over_the_start_eV": {"r²SCAN": 0.3, "HSE06": 0.38, "DD-PBE0": 0.4, "HISS": 0.51, "HSE06, relaxed": 0.38}, "barrier_eV": {"r²SCAN": 0.66, "HSE06": 0.75, "DD-PBE0": 0.78, "HISS": 0.88, "HSE06, relaxed": 0.76}, "barrier's_range_across_methods": {"eV": 0.22, "percent_of_their_mean": 29}, "zero-point_change_eV": -0.04, "rates": {"100 °C": {"prefactor_THz": 16.0, "log10_of_the_rate_per_second": {"r²SCAN": 4.3, "HSE06": 3.0, "DD-PBE0": 2.7, "HISS": 1.3, "HSE06, relaxed": 3.0}, "range_in_decades": 3.0, "H's_rate_over_D's": 1.2}, "250 °C": {"prefactor_THz": 13.0, "log10_of_the_rate_per_second": {"r²SCAN": 6.8, "HSE06": 5.8, "DD-PBE0": 5.6, "HISS": 4.6, "HSE06, relaxed": 5.8}, "range_in_decades": 2.1, "H's_rate_over_D's": 1.1}, "400 °C": {"prefactor_THz": 11.0, "log10_of_the_rate_per_second": {"r²SCAN": 8.1, "HSE06": 7.4, "DD-PBE0": 7.2, "HISS": 6.5, "HSE06, relaxed": 7.4}, "range_in_decades": 1.7, "H's_rate_over_D's": 1.1}}}, {"hop": "from H on metal to a hydroxyl", "saddles_on_the_way": 1, "H_moves_Å": [1.55], "film's_change": {"furthest_move": "Zn by 0.27 Å"}, "saddle": {"its_unstable_mode_moves_most": "H", "hydrogen": [{"nearest_O_Å": 1.356, "next_O_Å": 2.7, "between_those_O_Å": 3.23, "nearest_O's_metals": "Ga at 1.86 Å (4 O), Zn at 1.98 Å (4 O), In at 2.29 Å (5 O)", "its_metals": "Ga at 1.81 Å (3 O)", "Bader_charge_e": 0.07}], "atoms_within_3.5_Å_of_the_moving_H_xyz": "H 0.00 0.00 0.00; O 0.33 -0.33 1.27; Ga 0.14 1.09 -1.44; Zn -1.57 -0.32 1.82; Ga 1.42 -1.82 1.03; Zn -1.80 -1.14 -1.36; O -2.69 0.00 0.19; O 2.01 1.18 -1.42; O -0.36 2.71 -0.62; O 2.58 -1.67 -0.35; O -1.37 1.65 2.25; In -2.22 2.17 0.14; In 0.72 1.43 2.70; O 0.37 -3.17 0.33; O -0.32 1.23 -3.21; Zn 2.72 -0.75 -2.02", "imaginary_wavenumber_cm⁻¹": 1279}, "end": {"hydrogen_is": "a hydroxyl", "hydrogen": [{"nearest_O_Å": 0.99, "next_O_Å": 2.74, "between_those_O_Å": 3.49, "nearest_O's_metals": "Ga at 1.91 Å (4 O), Zn at 2.08 Å (4 O), In at 2.39 Å (5 O)", "Bader_charge_e": 0.53}], "trapped_electrons": {"of_the_highest_filled_level": "Ga with 3 O has 18% (and gains 0.76 e), Zn with 4 O has 9% (and gains 0.18 e)", "closest_of_those_metals": "Ga–Zn at 2.83 Å, against 3.29 in the perfect film"}}, "end_over_the_start_eV": {"r²SCAN": 0.59, "HSE06": 0.63, "DD-PBE0": 0.7, "HISS": 0.96, "HSE06, relaxed": 0.61}, "barrier_eV": {"r²SCAN": 1.03, "HSE06": 1.11, "DD-PBE0": 1.16, "HISS": 1.37, "HSE06, relaxed": 1.11}, "barrier's_range_across_methods": {"eV": 0.34, "percent_of_their_mean": 29}, "zero-point_change_eV": -0.09, "rates": {"100 °C": {"prefactor_THz": 550.0, "log10_of_the_rate_per_second": {"r²SCAN": 0.8, "HSE06": -0.2, "DD-PBE0": -1.0, "HISS": -3.7, "HSE06, relaxed": -0.2}, "range_in_decades": 4.6, "H's_rate_over_D's": 4.0}, "250 °C": {"prefactor_THz": 160.0, "log10_of_the_rate_per_second": {"r²SCAN": 4.3, "HSE06": 3.5, "DD-PBE0": 3.0, "HISS": 1.0, "HSE06, relaxed": 3.5}, "range_in_decades": 3.2, "H's_rate_over_D's": 2.3}, "400 °C": {"prefactor_THz": 100.0, "log10_of_the_rate_per_second": {"r²SCAN": 6.3, "HSE06": 5.7, "DD-PBE0": 5.3, "HISS": 3.8, "HSE06, relaxed": 5.7}, "range_in_decades": 2.5, "H's_rate_over_D's": 1.9}}}, {"hop": "from H on metal to a hydroxyl", "saddles_on_the_way": 3, "H_moves_Å": [2.81], "film's_change": {"furthest_move": "Zn by 1.21 Å", "move_over_0.5_Å": "4 Zn and 2 O", "bonds_broken": "1 In–O and 6 Zn–O", "bonds_made": "2 In–O and 5 Zn–O"}, "saddle": {"its_unstable_mode_moves_most": "H", "hydrogen": [{"nearest_O_Å": 1.496, "its_metals": "Zn at 1.87 Å (3 O), Ga at 1.93 Å (3 O)", "Bader_charge_e": -0.04}], "atoms_within_3.5_Å_of_the_moving_H_xyz": "H 0.00 0.00 0.00; O -1.32 -0.51 -0.49; Zn 0.83 -1.65 0.30; Ga 1.65 1.00 0.01; O 1.09 -1.84 -1.62; Zn -0.82 -1.45 -2.22; O 1.62 1.36 -1.87; Ga -2.62 0.78 -0.73; O -1.46 0.29 2.50; O 1.23 2.62 0.81; In -0.58 2.39 1.83; O -0.68 -2.86 1.02; O -1.76 1.96 -1.81; Zn 0.25 -0.25 3.25; Zn 1.91 -0.46 -2.74; O 2.08 -0.18 2.77; In -2.16 -1.72 2.10", "imaginary_wavenumber_cm⁻¹": 1269}, "end": {"hydrogen_is": "a hydroxyl", "hydrogen": [{"nearest_O_Å": 0.976, "next_O_Å": 1.87, "between_those_O_Å": 2.76, "nearest_O's_metals": "Ga at 1.91 Å (4 O), Zn at 2.09 Å (5 O), In at 2.37 Å (6 O)", "Bader_charge_e": 0.6}], "trapped_electrons": {"of_the_highest_filled_level": "Ga with 3 O has 23% (and gains 0.74 e), Zn with 3 O has 18% (and gains 0.43 e)", "closest_of_those_metals": "Ga–Zn at 2.51 Å, against 3.29 in the perfect film"}}, "end_over_the_start_eV": {"r²SCAN": 0.35, "HSE06": 0.29, "DD-PBE0": 0.32, "HISS": 0.45, "HSE06, relaxed": 0.27}, "barrier_eV": {"r²SCAN": 1.51, "HSE06": 1.53, "DD-PBE0": 1.58, "HISS": 1.77, "HSE06, relaxed": 1.52}, "barrier's_range_across_methods": {"eV": 0.26, "percent_of_their_mean": 16}, "zero-point_change_eV": -0.06, "rates": {"100 °C": {"prefactor_THz": 200.0, "log10_of_the_rate_per_second": {"r²SCAN": -6.2, "HSE06": -6.3, "DD-PBE0": -7.0, "HISS": -9.6, "HSE06, relaxed": -6.3}, "range_in_decades": 3.5, "H's_rate_over_D's": 4.2}, "250 °C": {"prefactor_THz": 66.0, "log10_of_the_rate_per_second": {"r²SCAN": -0.8, "HSE06": -0.9, "DD-PBE0": -1.4, "HISS": -3.3, "HSE06, relaxed": -0.9}, "range_in_decades": 2.5, "H's_rate_over_D's": 2.3}, "400 °C": {"prefactor_THz": 44.0, "log10_of_the_rate_per_second": {"r²SCAN": 2.3, "HSE06": 2.2, "DD-PBE0": 1.8, "HISS": 0.4, "HSE06, relaxed": 2.2}, "range_in_decades": 1.9, "H's_rate_over_D's": 1.9}}}]}], "note_on_the_runs": "A run of rough relaxations has up to four, with the time of all and the steps of the longest.", "run_times": ["rough r²SCAN relaxations of a search, in our DFT code, 9 runs (168 atoms): 320 to 639 s each on 8 vCPUs (AMD EPYC).", "rough r²SCAN bands, with their saddles and descents, in our DFT code, 29 runs (168 atoms): 101 to 2,642 s each on 8 vCPUs (AMD EPYC).", "r²SCAN saddle search and single point, in our DFT code, 4 runs (168 atoms): 226 to 344 s each on 8 vCPUs (AMD EPYC).", "single points in HSE06, DD-PBE0, HISS, with the search for lower states, in our DFT code, 6 runs (168 atoms): 38 to 99 s each on one H200.", "HSE06 saddle search and single point, in our DFT code, 3 runs (168 atoms): 30 to 71 s each on one H200.", "r²SCAN relaxation and single point, in our DFT code, 3 runs (168 atoms): 227 to 267 s each on 8 vCPUs (AMD EPYC).", "HSE06 relaxation and single point, in our DFT code, 3 runs (168 atoms): 21 to 29 s each on one H200.", "the whole cell's rough r²SCAN force constants, by finite differences, in our DFT code, 4 runs (168 atoms): 174 to 192 s each on one H200."]}